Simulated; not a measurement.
{"series": "Adsorption of SiMe3Cl on β-Si₃N₄(0001)", "what_changes": "how the surface is ended", "about": "These values are gathered from the members' own records, and the series may have further members that aren't given here. A pair of members is compared in the methods that have both. The methods disagree on it if two put it in opposite orders, each by more than any stated margin, and it's otherwise too close to tell if one is within that margin. Signs are counted likewise. A percentage is null where the mean size is within the margin. Agreement between methods doesn't show that they're right.", "quantities": [{"quantity": "adsorption energy, in eV", "methods_and_checks": ["Plane-wave PAW DFT, with one adsorbate in a periodic slab's cell. A learned potential proposed the poses, r²SCAN+rVV10 relaxed the best, and the other functionals took its lowest structure, which they relaxed again on metals and left as it was elsewhere, so another form may be lower in them. Each value is for the lowest structure found in which the adsorbate stays whole, counted from the clean slab and the free adsorbate, and is negative for binding. A member that reacted in every start, or in effect in its lowest structure, is missing. Reactions weren't searched for and no barrier was calculated, so a member with no remark on a lower product may be only metastable too. Members can also differ in their cell, as each one's coverage shows, and unlike surfaces in their slab's thickness and in how fully they're ended."], "members": [{"member": "bare β-Si₃N₄(0001)", "note": "0.7 per nm²; Cl bonded to the surface's Si at 2.28 Å; counted from a metastable form of the clean slab; the search also met a lower product of a reaction, at -4.72 eV in r²SCAN+rVV10; its class is unchecked against measurements", "r²SCAN+rVV10": -1.15, "rev-vdW-DF2": -1.04, "RPBE-D3": -0.96, "HSE06-D3": -1.32, "ωB97M-V": -1.21}, {"member": "β-Si₃N₄(0001) with 6.0 Cl and 6.0 NH per nm²", "note": "0.7 per nm²; no bond to the surface; its class is unchecked against measurements", "r²SCAN+rVV10": -0.32, "rev-vdW-DF2": -0.31, "RPBE-D3": -0.32, "HSE06-D3": -0.4, "ωB97M-V": -0.37}, {"member": "β-Si₃N₄(0001) with 6.0 F and 6.0 NH per nm²", "note": "0.7 per nm²; no bond to the surface; its class is unchecked against measurements", "r²SCAN+rVV10": -0.46, "rev-vdW-DF2": -0.39, "RPBE-D3": -0.42, "HSE06-D3": -0.51, "ωB97M-V": -0.49}, {"member": "β-Si₃N₄(0001) with 6.0 Si–H and 6.0 NH per nm²", "note": "0.7 per nm²; no bond to the surface; its class is unchecked against measurements", "r²SCAN+rVV10": -0.48, "rev-vdW-DF2": -0.46, "RPBE-D3": -0.53, "HSE06-D3": -0.61, "ωB97M-V": -0.56}, {"member": "β-Si₃N₄(0001) with 6.0 NH₂ and 6.0 NH per nm²", "note": "0.7 per nm²; no bond to the surface; its class is unchecked against measurements", "r²SCAN+rVV10": -0.44, "rev-vdW-DF2": -0.4, "RPBE-D3": -0.47, "HSE06-D3": -0.52, "ωB97M-V": -0.47}, {"member": "β-Si₃N₄(0001) with 6.0 OH and 6.0 NH per nm²", "note": "0.7 per nm²; hydrogen-bonded; counted from a metastable form of the clean slab; its class is unchecked against measurements", "r²SCAN+rVV10": -0.46, "rev-vdW-DF2": -0.4, "RPBE-D3": -0.41, "HSE06-D3": -0.51, "ωB97M-V": -0.51}], "agreement": {"margin": 0.05, "all methods": {"on_each_member's_sign": {"agree": 6, "disagree": 0}, "on_each_pair's_order": {"agree": 9, "disagree": 0, "too_close_to_tell": 6}}, "rev-vdW-DF2 against r²SCAN+rVV10": {"on_each_member's_sign": {"agree": 6, "disagree": 0}, "on_each_pair's_order": {"agree": 9, "disagree": 0, "too_close_to_tell": 6}, "mean_difference": 0.0517, "mean_absolute_difference_as_percent_of_the_mean_size": 9.4, "mean_absolute_difference_in_changes_between_members_as_percent_of_their_mean_size": 15.7}, "RPBE-D3 against r²SCAN+rVV10": {"on_each_member's_sign": {"agree": 6, "disagree": 0}, "on_each_pair's_order": {"agree": 9, "disagree": 0, "too_close_to_tell": 6}, "mean_difference": 0.0333, "mean_absolute_difference_as_percent_of_the_mean_size": 10.9, "mean_absolute_difference_in_changes_between_members_as_percent_of_their_mean_size": 34.7}, "HSE06-D3 against r²SCAN+rVV10": {"on_each_member's_sign": {"agree": 6, "disagree": 0}, "on_each_pair's_order": {"agree": 9, "disagree": 0, "too_close_to_tell": 6}, "mean_difference": -0.0933, "mean_absolute_difference_as_percent_of_the_mean_size": 16.9, "mean_absolute_difference_in_changes_between_members_as_percent_of_their_mean_size": 19.7}, "ωB97M-V against r²SCAN+rVV10": {"on_each_member's_sign": {"agree": 6, "disagree": 0}, "on_each_pair's_order": {"agree": 9, "disagree": 0, "too_close_to_tell": 6}, "mean_difference": -0.05, "mean_absolute_difference_as_percent_of_the_mean_size": 9.1, "mean_absolute_difference_in_changes_between_members_as_percent_of_their_mean_size": 8.0}}}]}